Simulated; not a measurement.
{"property": "nucleation of a metal on a surface: a small cluster, flat against heaped", "metal": "Ir", "atoms": 6, "substrate": "bare β-Si₃N₄(0001)", "series": ["Ir clusters on bare β-Si₃N₄(0001), by the number of atoms", "Clusters of 6 atoms on bare β-Si₃N₄(0001), by the metal", "Clusters of 6 Ir atoms, by the substrate"], "slab": "The slab was cut from the bulk crystal, with five atomic planes. Its lowest layers are held at the bulk's places, and their cut bonds are capped with H. Its top was annealed with the learned potential PET-MAD-S 1.6, and r²SCAN+rVV10 then chose among several forms. Its cell has 123 atoms. This is the cleaved face, whose threefold Si and twofold N atoms have states in the gap. The crystal's own narrow channels run straight through the slab, to its held back. So a structure in which the slab's atoms have moved far can count some of that gain as binding.", "method": "Plane-wave PAW DFT, with a dipole correction, a 2×2 k-mesh and 0.03 eV of Gaussian smearing, from which the energies are extrapolated to none. r²SCAN+rVV10 (cutoff 570 eV) chose the structures. PBEsol (510 eV) and rev-vdW-DF2 (510 eV) relaxed those again wherever they give a value, with no wider search. All are on r²SCAN+rVV10's lattice. HSE06+D3(BJ) (510 eV) gives single points on r²SCAN+rVV10's structures. In the DFT code each final energy had a search for lower electronic states with collinear spins, which doesn't try every magnetic order. There is no spin–orbit, zero-point or thermal term, and no vibrations were calculated. The free atom is in each method's lowest state, which needn't be the real atom's.", "search": "The learned potentials PET-MAD-S v1.6.0 and PET-OMat-S v1.0.0 (with D3) and a third one relaxed 570 random, grown and altered starts, and any that split or came within 4.3 Å of its periodic image was dropped. r²SCAN+rVV10 at 450 eV on a 1×1 k-mesh shifted off Γ began to relax 21 of their low structures, and went on with 4, of which 3 had the full settings. A potential also chose some of the relaxations' steps, but every structure here ends on DFT's own forces (at most 0.06 eV/Å, or 0.08 in the other relaxed methods).", "definitions": "A cluster is heaped if an atom sits on top of others, or stands over 1.2 Å above one and clearly further from the slab, so an upright one counts. Any other is called flat, and can be tilted, puckered or even three-dimensional. Either may be a saddle. One under which a bond of the slab has parted counts apart, as reacted. Reactions, alloying and defects weren't searched for. But for their difference, the energies are of the lower of flat and heaped, and a positive binding is a gain.", "known_errors": "This method missed our own marks against measurements. In r²SCAN+rVV10, dimers' binding on metals had a median error of 47% (0.09 eV; always guessing the measured median gives 34%), too strong in 6 of 14, with the right sign in 10 of 11 changes over 0.1 eV. Lone atoms' binding, nearly all on metals, had a median error of 26% (0.53 eV; always guessing the measured median gives 15%), too strong in 21 of 26, with the right sign in 48 of 62 changes over 0.1 eV. Whether the flat cluster of six is the lower gave the observed wetting in 50 of 59 pairs, and wrongly said 'wets' in 9 and 'does not wet' in 0, while guessing that metals alone are wetted gets 50. No nitride, silica or passivated face was among these. A search of twice the effort from another seed, on 25 random pairs of this sort, ended over 0.1 eV lower for 8 of 129 structures and as much higher for 1 (by at most 1.2 eV, or 11% of that one's binding against free atoms). It found 6 forms that the first hadn't, and missed 3. With a denser mesh (and a metal one layer thicker) or a wider sheet, the binding per atom of 12 clusters of four against free atoms moved by at most 0.09 eV (2%). Heaped less flat moved by at most 0.11 eV (10% of its mean size), but for one case whose new search missed the lowest heap, by 2.0 eV.", "doubts": ["Some of these results are doubtful; see the notes after them."], "energies_eV": {"heaped less flat, for the whole cluster (positive if flat is lower)": {"r²SCAN+rVV10": 0.21, "PBEsol": -0.02, "rev-vdW-DF2": 0.01, "HSE06+D3(BJ)": 0.88}, "binding per atom, against lone adatoms": {"r²SCAN+rVV10": 0.26, "PBEsol": 0.13, "rev-vdW-DF2": 0.25, "HSE06+D3(BJ)": 0.22}, "binding of the last atom, against a lone adatom": {"r²SCAN+rVV10": 0.71, "PBEsol": 0.2, "rev-vdW-DF2": 0.47}, "energy per atom over the bulk metal": {"r²SCAN+rVV10": 1.31, "PBEsol": 1.38, "rev-vdW-DF2": 1.24}, "binding per atom, against free atoms": {"r²SCAN+rVV10": 6.27, "PBEsol": 7.0, "rev-vdW-DF2": 6.46, "HSE06+D3(BJ)": 6.0}, "binding against two clusters, of 4 and 2 atoms": {"r²SCAN+rVV10": -0.24, "PBEsol": -0.46, "rev-vdW-DF2": -0.31, "HSE06+D3(BJ)": 0.05}, "binding against two clusters, of 3 and 3 atoms": {"r²SCAN+rVV10": -1.27, "PBEsol": -1.02, "rev-vdW-DF2": -1.13}}, "agreement_on_the_sign": {"heaped less flat, for the whole cluster (positive if flat is lower)": "too close to tell, as a value is within 0.05 eV of zero", "binding per atom, against lone adatoms": "all 4 methods agree"}, "reacted_over_the_lowest_intact_in_r²SCAN+rVV10_eV": 0.01, "structures_in_r²SCAN+rVV10": {"surface_cell_ang": [[13.16, 0.0], [-6.58, 11.4]], "flat": {"shape": "planar", "raised_atoms": 0, "distances_between_neighbours_ang": [2.43, 2.49, 2.52, 3.09, 3.18], "each_atom's_nearest_in_the_slab_ang": ["N 2.07, N 2.14, Si 2.27", "N 1.99, N 2.07", "N 1.94", "N 1.93", "N 2.07, Si 2.37", "N 1.96"], "heights_over_the_clean_slab's_highest_atom_but_H_ang": [0.68, 0.57, 1.17, 1.17, 1.04, 1.21], "largest_move_of_a_slab_atom_but_H_ang": 0.51, "bader_charge_e": -1.23, "atoms'_Hirshfeld_moments_muB": [0.4, 0.6, 0.2, 0.6, 1.1, 0.6], "moment_of_the_cell_muB": 4.0, "highest_filled_and_lowest_empty_level_on_the_mesh_from_the_vacuum_eV": [-5.02, -4.59], "binding_within_the_cluster_lifted_off_and_frozen_eV": 13.11, "binding_of_that_frozen_cluster_to_the_slab_eV": 24.51, "distance_to_its_periodic_image_ang": 4.4, "atoms_from_its_middle_ang": ["Ir -0.80 1.27 -0.30", "Ir -0.47 4.44 -0.40", "Ir 1.97 4.47 0.20", "Ir -0.57 -5.21 0.20", "Ir 0.91 -3.21 0.06", "Ir -1.04 -1.76 0.24"], "nearest_slab_atoms_ang": ["N -1.80 -4.75 -1.22", "N 2.28 3.17 -1.21", "N -0.25 -0.62 -1.15", "N -0.07 6.19 -1.26", "N -1.66 2.93 -1.17", "N 2.16 -4.31 -1.16", "Si 1.70 6.25 -1.16", "Si 1.16 -5.71 -1.16", "Si 1.20 1.78 -1.23", "Si -2.61 4.48 -1.21", "Si -2.41 -3.12 -1.11", "Si 1.51 -1.24 -1.12", "Si -1.33 2.03 -2.70", "N 0.38 1.82 -2.78", "N -2.15 0.50 -2.72", "Si -1.38 -5.63 -2.66", "Si 2.81 4.00 -2.66", "N -2.26 5.28 -2.71", "Si -1.14 -0.89 -2.70", "N 0.34 -5.82 -2.70", "N 2.18 5.62 -2.72", "N -2.06 -2.35 -2.67", "Si -1.10 6.58 -2.64", "N 2.04 -1.95 -2.65", "Si 2.76 -3.54 -2.59", "N 2.26 0.39 -0.99"]}, "heaped": {"shape": "three-dimensional", "raised_atoms": 1, "distances_between_neighbours_ang": [2.34, 2.35, 2.44, 2.44, 2.47, 2.52, 2.72], "each_atom's_nearest_in_the_slab_ang": ["N 2.02", "N 2.03, Si 2.27", "N 2.02", "N 1.93", "N 1.99", "Si 3.68"], "heights_over_the_clean_slab's_highest_atom_but_H_ang": [1.28, 1.21, 1.19, 1.15, 1.07, 2.95], "largest_move_of_a_slab_atom_but_H_ang": 0.46, "bader_charge_e": -0.93, "atoms'_Hirshfeld_moments_muB": [0.1, 0.4, 0.3, 0.2, 0.0, 0.9], "moment_of_the_cell_muB": 2.0, "highest_filled_and_lowest_empty_level_on_the_mesh_from_the_vacuum_eV": [-5.1, -4.54], "binding_within_the_cluster_lifted_off_and_frozen_eV": 18.99, "binding_of_that_frozen_cluster_to_the_slab_eV": 18.42, "distance_to_its_periodic_image_ang": 6.3, "atoms_from_its_middle_ang": ["Ir -0.25 -0.02 -0.19", "Ir 2.84 -1.44 -0.27", "Ir -2.25 3.74 -0.29", "Ir -2.11 1.40 -0.33", "Ir 0.60 -2.59 -0.40", "Ir 1.17 -1.10 1.48"], "nearest_slab_atoms_ang": ["N -3.34 1.03 -1.77", "N -0.79 -3.06 -1.74", "N 0.82 0.71 -1.74", "N -1.10 4.57 -1.73", "N 3.38 -2.74 -1.74", "Si 2.50 0.33 -1.64", "Si -4.09 4.26 -1.66", "Si -1.40 -1.46 -1.67", "Si 2.10 -3.92 -1.66", "N -3.45 5.98 -1.45", "Si -1.86 6.04 -1.99", "Si -2.86 1.94 -3.19", "N -1.15 2.11 -3.17", "Si -0.11 0.72 -3.18", "Si 3.78 -1.89 -3.17", "N 3.03 -0.32 -3.19", "Si -4.16 -0.40 -1.93", "N -3.54 3.51 -3.18", "N -1.13 -0.68 -3.21", "Si -0.43 -3.98 -3.16", "N 1.30 -4.12 -3.20", "Si -0.47 3.69 -3.13"]}, "reacted": {"shape": "three-dimensional", "distances_between_neighbours_ang": [2.54, 2.54, 2.62, 2.63, 2.65, 2.77, 3.04], "each_atom's_nearest_in_the_slab_ang": ["N 1.99", "N 1.96", "N 2.05, N 2.16", "N 1.96, N 2.05, N 2.20", "N 1.89", "N 1.97"], "heights_over_the_clean_slab's_highest_atom_but_H_ang": [1.09, 1.05, 0.69, 0.04, 1.22, 1.1], "slab_bonds_parted": {"N–Si": 1, "Si–Si": 1}, "largest_move_of_a_slab_atom_but_H_ang": 1.27, "bader_charge_e": -0.68, "atoms'_Hirshfeld_moments_muB": [0.0, -0.1, -0.1, 0.3, -0.3, 0.2], "moment_of_the_cell_muB": 0.0, "highest_filled_and_lowest_empty_level_on_the_mesh_from_the_vacuum_eV": [-5.0, -4.46], "distance_to_its_periodic_image_ang": 6.8, "atoms_from_its_middle_ang": ["Ir 0.63 -0.55 0.23", "Ir -3.92 1.70 0.18", "Ir 0.30 2.44 -0.17", "Ir 1.46 -2.97 -0.83", "Ir 3.14 -1.30 0.35", "Ir -1.60 0.67 0.23"], "nearest_slab_atoms_ang": ["N 3.37 -2.59 -1.01", "N -2.87 0.88 -1.26", "N 1.06 0.81 -1.15", "N -0.56 -3.07 -1.19", "N -0.52 4.24 -1.05", "N 1.42 -4.30 -2.57", "Si 2.83 0.41 -1.06", "Si 1.97 -5.19 -1.11", "Si -3.90 3.75 -0.98", "Si -4.07 -0.40 -1.03", "Si -1.24 -1.48 -1.03", "Si 2.36 3.40 -1.06", "Si -0.12 3.55 -2.61", "Si -0.39 -4.04 -2.58", "N -0.89 2.02 -2.75", "N 1.55 3.31 -2.66", "Si 3.97 -1.94 -2.54", "Si 0.10 0.63 -2.65", "N 3.24 -0.36 -2.59", "N -3.03 -1.83 -0.90", "Si -2.55 1.80 -2.70", "N -3.37 3.29 -2.60", "N -0.92 -0.75 -2.62", "N 3.49 2.01 -0.90"]}}, "states_in_HSE06+D3(BJ)": {"flat": {"moment_of_the_cell_muB": 4.0, "highest_filled_and_lowest_empty_level_on_the_mesh_from_the_vacuum_eV": [-5.29, -4.19]}, "heaped": {"moment_of_the_cell_muB": 2.0, "highest_filled_and_lowest_empty_level_on_the_mesh_from_the_vacuum_eV": [-5.4, -4.16]}, "clean slab": {"band_edges_from_the_vacuum_on_a_3x3_mesh_through_Gamma_eV": [-6.75, -3.02]}, "D3's_part_of_heaped_less_flat_which_can_jump_with_coordination_eV": 0.32}, "lone_adatom": {"binding_against_the_free_atom_eV": {"r²SCAN+rVV10": 6.01, "PBEsol": 6.86, "rev-vdW-DF2": 6.22, "HSE06+D3(BJ)": 5.78}, "in_r²SCAN+rVV10": {"each_atom's_nearest_in_the_slab_ang": ["N 2.00, N 2.25"], "heights_over_the_clean_slab's_highest_atom_but_H_ang": [0.23], "largest_move_of_a_slab_atom_but_H_ang": 0.4, "bader_charge_e": 0.06, "atoms'_Hirshfeld_moments_muB": [0.8], "moment_of_the_cell_muB": 1.0, "highest_filled_and_lowest_empty_level_on_the_mesh_from_the_vacuum_eV": [-5.94, -4.57]}}, "free_atom's_unpaired_electrons": {"r²SCAN+rVV10": 3.0, "PBEsol": 3.0, "rev-vdW-DF2": 3.0, "HSE06+D3(BJ)": 3.0}, "bulk_metal_cohesive_energy_eV": {"r²SCAN+rVV10": 7.58, "PBEsol": 8.38, "rev-vdW-DF2": 7.71}, "clean_slab_in_r²SCAN+rVV10": {"band_edges_from_the_vacuum_on_a_3x3_mesh_through_Gamma_eV": [-6.19, -3.34]}, "other_runs": "Those of the lone adatom, the clean slab and the other references are in this pair's record of two atoms, and each smaller cluster's in its own.", "notes_on_the_results": {"doubts": ["The program questioned the state or energy of the heaped cluster in PBEsol (cancelled_moments)."]}, "run_times": ["relaxations with a learned potential, and not DFT, 5 runs (129 atoms): 2 to 27 s each on one shared H100.", "search for a cluster's structures on the learned potential PET-MAD-S v1.6.0 (129 atoms): 1,413 s on 8 vCPUs (AMD EPYC).", "search for a cluster's structures on the learned potential PET-OMat-S v1.0.0 (129 atoms): 868 s on 8 vCPUs (AMD EPYC).", "r²SCAN+rVV10 points of a first look at a cluster, in the DFT code, 8 runs (129 atoms): 167 to 435 s each on 8 vCPUs (AMD EPYC, Intel Xeon).", "r²SCAN+rVV10 points of a first look at a cluster (first steps chosen on PET-MAD-S v1.6.0, corrected to them), in the DFT code, 8 runs (129 atoms): 188 to 683 s each on 8 vCPUs (AMD EPYC, Intel Xeon).", "r²SCAN+rVV10 points of a first look at a cluster (first steps chosen on PET-OMat-S v1.0.0, corrected to them), in the DFT code, 5 runs (129 atoms): 249 to 578 s each on 8 vCPUs (AMD EPYC, Intel Xeon).", "r²SCAN+rVV10 points that relax a cluster (first steps chosen on PET-MAD-S v1.6.0, corrected to them), in the DFT code (129 atoms): 394 s on 8 vCPUs (Intel Xeon).", "r²SCAN+rVV10 points that relax a cluster (first steps chosen on PET-OMat-S v1.0.0, corrected to them), in the DFT code, 3 runs (129 atoms): 264 to 464 s each on 8 vCPUs (Intel Xeon).", "r²SCAN+rVV10 points that relax a cluster, with the search for lower states (first steps chosen on PET-MAD-S v1.6.0, corrected to them), in the DFT code (129 atoms): 1,898 s on 16 vCPUs (AMD EPYC).", "r²SCAN+rVV10 points that relax a cluster, with the search for lower states (first steps chosen on PET-OMat-S v1.0.0, corrected to them), in the DFT code, 2 runs (129 atoms): 992 to 1,688 s each on 16 vCPUs (Intel Xeon).", "PBEsol points that relax a cluster, with the search for lower states (first steps chosen on PET-MAD-S v1.6.0, corrected to them), in the DFT code (129 atoms): 305 s on 16 vCPUs (AMD EPYC).", "rev-vdW-DF2 points that relax a cluster, with the search for lower states (first steps chosen on PET-MAD-S v1.6.0, corrected to them), in the DFT code (129 atoms): 431 s on 16 vCPUs (AMD EPYC).", "HSE06+D3(BJ) single point of a cluster on its slab, with the search for lower states, in the DFT code, 2 runs (129 atoms): 94 to 134 s each on one H200.", "r²SCAN+rVV10 single points of a cluster lifted off its slab, with the search for lower states, in the DFT code, 2 runs (6 atoms): 1,745 to 4,814 s each on 8 vCPUs (Intel Xeon).", "PBEsol points that relax a cluster, with the search for lower states (first steps chosen on PET-OMat-S v1.0.0, corrected to them), in the DFT code (129 atoms): 338 s on 16 vCPUs (AMD EPYC).", "rev-vdW-DF2 points that relax a cluster, with the search for lower states (first steps chosen on PET-OMat-S v1.0.0, corrected to them), in the DFT code (129 atoms): 281 s on 16 vCPUs (AMD EPYC)."]}